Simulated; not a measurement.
{"formula": "Sm5As2O10Cl", "space_group": "C2/m", "property": "effective masses", "method": {"name": "r²SCAN without spin–orbit coupling or phonons, as the bare bands' conductivity masses, averaged over each edge's carriers at 300 K", "program": "Our DFT code and BoltzTraP2 26.3.1"}, "notes": ["A carrier's mass is the harmonic mean over directions.", "The distance to the next band is the least at one k-point, among the states within 0.1 eV of the edge.", "Real 4f levels, which are left out, can lie within the gap, and then take the place of a band edge.", "Coordinates of k are in the reciprocal axes of the conventional cell.", "The remaining notes are on the crystal's structure and ground state.", "Sm is calculated as trivalent, with its 4f electrons held in the core, so their moment and levels are left out. Its PAW file is pslibrary's, regenerated with an added f projector that was set by agreement with VASP.", "Sm's empty 4f level may really lie below the conduction band, and narrow the gap.", "The gap in r²SCAN is usually too narrow, unless a real 4f level lies inside it."], "caution": "Some of these results are doubtful; see the notes after them.", "values": {"electron_mass_mₑ": 0.88, "electron_masses_by_direction_mₑ": {"at 7° from the normal to the ab plane": 0.79, "at 7° from a": 0.89, "along b": 0.98}, "electron_density_of_states_mass_mₑ": 0.85, "effective_density_of_conduction_states_at_300_K_per_cm3": 2e+19, "conduction_bottom_at": "Γ", "distance_to_the_next_conduction_band_eV": 0.15, "hole_mass_mₑ": 5.3, "hole_masses_by_direction_mₑ": {"at 8° from c": 3.6, "at 8° from the normal to the bc plane": 5.8, "along b": 8.6}, "hole_density_of_states_mass_mₑ": 8.6, "effective_density_of_valence_states_at_300_K_per_cm3": 6.3e+20, "valence_top_at": "zone-boundary point k = (0.5, 0.5, 0)", "distance_to_the_next_valence_band_eV": 0.27}, "structure": {"cell": {"a": 12.274, "b": 5.624, "c": 8.914, "beta": 116.14}, "sites": [["Sm", "2a", 0, 0, 0], ["Sm", "4i", 0.2543, 0, 0.8734], ["Sm", "4i", 0.5003, 0, 0.2925], ["As", "4i", 0.2151, 0, 0.3927], ["O", "4i", 0.361, 0, 0.4009], ["O", "8j", 0.12, 0.2532, 0.9143], ["O", "8j", 0.1416, 0.2352, 0.2456], ["Cl", "2c", 0, 0, 0.5]], "relaxed_in": "r²SCAN", "starting_structure": "a guess, made by putting other elements into another crystal's structure, and relaxing or resizing it with learned potentials"}, "ground_state": {"method": "r²SCAN", "program": "our DFT code", "energy_above_hull_meV_per_atom": 0, "magnetic_order_without_4f_moments": "none"}, "notes_on_the_results": {"notes": ["HSE06 puts the valence top at Γ, so the holes' masses may differ from these."], "on_the_method": {"known_error": "We have no test on bands as narrow as its holes', whose masses depend strongly on the functional, and whose real carriers often hop as small polarons."}}, "run_times": {"this_property": ["Our DFT code, r²SCAN single point with band energies, 5 runs (18 atoms, 36 k-points): from 9 s (bands at 320 k-points) to 47 s (bands at 57 k-points) on 16 vCPUs, summing to 2.3 min.", "Our DFT code, r²SCAN single point with band energies (18 atoms, 36 k-points, bands at 1 k-point): 14 s on 4 vCPUs (Intel Xeon).", "BoltzTraP2, band interpolation and Boltzmann transport (18 atoms, 4 bands, 574 irreducible k-points): 5 s on 4 vCPUs (Intel Xeon).", "Together these used 38 vCPU-minutes."]}}